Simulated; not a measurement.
{"formula": "Ba3P2O", "space_group": "Pbam", "property": "surface energy and band edges", "of": {"face": "(1 0 0)", "terminations": ["half a plane of Ba, with Ba at 0.58 Å and O at 0.76 Å beneath it as cut", "half a plane of Ba, with P at 0.91 Å beneath it as cut"]}, "method": {"name": "r²SCAN+rVV10 on a slab", "program": "dft"}, "notes": ["The cut leaves half of one plane on each side, and a face that ends in a whole plane can have very different values.", "The cut breaks 15.9 Ba–P (3.27 to 3.54 Å) and 5.3 Ba–O (2.65 to 3.22 Å) bonds per nm², for the two new faces together.", "The slab's two sides differ, so its energy and stress are their means, and any pair of numbers is in the order of the terminations.", "The slab is bare and stoichiometric. A learned potential (PET-OMat) chose its cut."], "caution": "Some of these results are doubtful; see the notes after them.", "values": {"mean_surface_energy_J_per_m2": null, "ionisation_energy_eV": null, "electron_affinity_eV": null}, "structure": {"cell": {"a": 11.266, "b": 11.322, "c": 5}, "sites": [["Ba", "4g", 0.016, 0.1792, 0], ["Ba", "4g", 0.179, 0.505, 0], ["Ba", "4h", 0.2308, 0.756, 0.5], ["P", "4h", 0.0157, 0.4023, 0.5], ["P", "4h", 0.0985, 1.0133, 0.5], ["O", "4g", 0.2461, 0.2287, 0]], "relaxed_in": "r²SCAN+rVV10", "starting_structure": "a guess, made by putting other elements into another crystal's structure, and relaxing or resizing it with learned potentials", "slab": {"atoms": 96, "thickness_A": 22.5, "surface_cell": {"a": 5.0, "b": 22.64, "gamma": 90.0}}}, "ground_state": {"method": "r²SCAN+rVV10", "program": "dft", "energy_above_hull_meV_per_atom": 0, "magnetic_order": "none"}, "notes_on_the_results": {"notes": ["Those differ slightly, which adds to the error of any difference between the runs, and can by itself fail a check.", "As cut, the slab has an electric field inside, from a polar cut or from charge that passes between its sides, and it wasn't relaxed. Another termination of this face needn't have one. Such a field tilts a slab's levels, and makes its energy depend on its thickness. So its figures are unreliable, and none is given as a value.", "The remaining notes are on the crystal's structure and ground state.", "At its size, the gap in r²SCAN+rVV10 is typically 20 to 40% too narrow, by our tests, and can be under half the real one."], "on_the_method": {"known_error": "None applies, since it gives no value."}}, "run_times": {"this_property": ["The learned potential PET-OMat, first guess at the structure, which DFT may not use (24 atoms): 10 s on 4 vCPUs (AMD EPYC).", "The learned potential PET-OMat, screening and relaxations of candidate slabs, 3 runs (at most 128 atoms): from 56 s (1 face) to 6.2 min (13 faces) on 16 vCPUs (AMD EPYC), summing to 9.3 min.", "r²SCAN+rVV10 relaxation in a fixed cell, 6 runs (cell with vacuum): from 29 s (24 atoms, 10 k-points, 10 steps) to 2.5 min (48 atoms, 32 k-points, 7 steps) on 16 vCPUs (AMD EPYC), summing to 7.5 min.", "r²SCAN+rVV10 single point, 23 runs: from 8 s (24 atoms, 54 k-points) to 14 min (144 atoms, 24 k-points, cell with vacuum) on 16 vCPUs, summing to 44 min.", "r²SCAN+rVV10 single point (24 atoms, 8 k-points, cell with vacuum): 32 s on 4 vCPUs (AMD EPYC).", "r²SCAN+rVV10 single point with band energies, 4 runs: from 9 s (24 atoms, 32 k-points, bands at 1 k-point) to 2.5 min (72 atoms, 12 k-points, bands at 18 k-points, cell with vacuum) on 16 vCPUs, summing to 6.2 min.", "HSE06 single point (24 atoms, 45 k-points): 31 s on 32 vCPUs (AMD EPYC).", "HSE06 single point, 2 runs (8 k-points, cell with vacuum): 65 s (24 atoms) and 3.2 min (48 atoms) on 16 vCPUs (AMD EPYC).", "r²SCAN+rVV10 relaxation in a fixed cell (24 atoms, 32 k-points, cell with vacuum, 4 steps): 5.0 min on 16 vCPUs (AMD EPYC).", "r²SCAN+rVV10 single point (24 atoms, 55 k-points, cell with vacuum): 86 s on 16 vCPUs (AMD EPYC).", "r²SCAN+rVV10 single point (24 atoms, 8 k-points, cell with vacuum): 2.8 min on 4 vCPUs (Intel Xeon).", "HSE06 single point (24 atoms, 8 k-points, cell with vacuum): 20 min on 16 vCPUs (Intel Xeon).", "Together these used 27 vCPU-hours.", "These runs were for 5 cuts of its faces together."]}}